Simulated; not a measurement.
{"material": "Fm-3m NbN(100) on R-3m Bi₂GeTe₄(0001)", "family": "metals on semiconductors and insulators", "design": {"substrate": "Bi2GeTe4", "film": "NbN", "fit": 1}, "method": "One abrupt interface between two stoichiometric slabs in vacuum, at 0 K, with the film strained to the substrate. Indices are on the axes of each space group's standard setting. Each crystal was relaxed beforehand in r²SCAN+rVV10 in VASP. The learned potential PET-MAD ranked its faces and endings, and with D3 chose the arrangement, and but for magnetic metals and some other magnets set the film's thinning and inner displacements and each slab's far face, which DFT holds as they are. r²SCAN+rVV10 in our DFT code (PAW, 480 eV, dipole correction) relaxed up to 6 Å on each side of the interface, and the same atoms of each slab alone, for up to three pairs of endings. The values are those of the pair with the highest work of separation less the cost of its two cuts, which is the potential's less what the bare slabs gain in DFT. Band edges are those of the unstrained bulk crystals in HSE06, plus any spin–orbit shift, lined up by the atoms' potentials in each slab's middle, and followed to the interface along any field there. The spin–orbit shifts of Bi₂GeTe₄ are HSE06's own, on that build. They're how far the whole zone's edges move, against the mean potential, when the coupling is turned on.", "check_against_measurements": {"summary": "The barriers were compared with published measurements on 249 pairs, whatever face was measured and with a pair's two barriers related by its measured gap, and were 0.45 eV off for electrons and 0.53 for holes (root mean square), with the largest misses on wide gaps. Their differences between two substrates under one metal beat predicting none, though for electrons only narrowly without the gaps of over 5 eV, but those between two metals on one substrate didn't: they were 0.44 eV off against 0.38, though 70% of those measured at 0.2 eV or more had the right sign. The works were compared with those of 62 pairs, mostly from liquid drops on ceramics or glass and then raised by 28% (the median by which the solid metals' calculated surface energies exceed their liquids' measured surface tensions), and were 0.76 J/m² too high on average, most of all on nitrides, SiC and diamond, and their differences were worse than predicting none (1.04 against 0.54 J/m²). The dipole is unchecked. Where two metals' barriers were calculated to differ by 0.65 eV or more, the measured difference was typically a third of that, so a ranking of metals is the calculation's, and may not hold in real contacts. The 25 electron barriers that were calculated at 0.6 eV or less, with 1.5 eV or more for holes, were 0.5 eV too low on average. About a fifth of the library was added after this comparison: most of its magnets, ordered alloys and semimetals, every crystal of over 24 atoms, and those with Pr, Nd or a noble gas. Eleven electron barriers with those metals, seven of them Cr's, were then 0.77 eV off, or 0.43 without Cr on BN, which was 2.2 eV too low. Three more were stopped unfinished.", "properties": {"electron barrier": {"bar": "missed, with an error in a change of substrate of 0.63 eV, against a bar of 0.40 and 1.31 for predicting no change", "least_change_taken_as_resolved": "0.65 eV"}, "hole barrier": {"bar": "missed, with an error in a change of substrate of 0.80 eV, against a bar of 0.40 and 1.71 for predicting no change", "least_change_taken_as_resolved": "0.8 eV"}}, "failed": {"a barrier's change between two metals on one substrate": "an error of 0.44 eV, against a bar of 0.40 and 0.38 for predicting no change", "work of separation": "an error in a change of 1.04 J/m², against a bar of 0.45 and 0.54 for predicting no change"}}, "known_limit": "Against measurements of liquid metals on crystals with a gap, this method's works of separation did worse than predicting no change. They are those of ideal, clean faces, and can be many times the measured ones, above all on diamond, SiC and nitrides. Our DFT code often warns that a k-mesh, which is shifted off Γ, lacks the crystal's symmetry. For 107 bulk crystals with that warning, the HSE06 gaps were within 0.1 eV of VASP's. Its effect on the slabs is untested.", "warnings": ["Nothing tests how far the two crystals would react in time, or whether this interface could be grown. Other faces, endings or oxygen contents can give very different values."], "caution": "Some of these results are doubtful; see the notes after them.", "substrate": {"formula": "Bi2GeTe4", "space_group": "R-3m", "lattice_lengths_A": [4.333, 4.333, 42.277], "face": "(0001)", "cells_in_the_ending": 1, "outer_planes_before_relaxing": "Te, Bi at 1.7 Å", "on_the_relaxed_bare_face": "each element's outermost atom lies at a depth of 0.0 Å for Te, 1.7 Å for Bi and 5.5 Å for Ge", "hse06_gap_eV": 0.11, "r2scan_rvv10_gap_without_spin_orbit_coupling_eV": 0.88, "spin_orbit_coupling_included": true, "bare_ionisation_energy_eV": 5.15, "bare_electron_affinity_eV": 5.04}, "film": {"formula": "NbN", "space_group": "Fm-3m", "lattice_lengths_A": [4.404, 4.404, 4.404], "face": "(100)", "cells_in_the_ending": 1, "outer_planes_before_relaxing": "NbN, NbN at 2.2 Å", "on_the_relaxed_bare_face": "each element's outermost atom lies at a depth of 0.0 Å for N and 0.4 Å for Nb", "note": "The lattice lengths are the unstrained crystal's, and the bare levels the strained film's.", "bare_work_function_eV": 3.06}, "fit": "5 cells of NbN(100) on 3 of Bi₂GeTe₄(0001), with [001] along [1-210], in 48.8 Å² and 102 atoms; the film is strained by +2.2% and −1.6% in the plane and +0.2% along its normal", "values": {"electron_barrier_eV": null, "hole_barrier_eV": null, "work_of_separation_J_per_m2": 0.63, "shortest_distance_across_A": 3.07, "interface_dipole_eV": null}, "standard_errors": {"electron_barrier_eV": null, "hole_barrier_eV": null, "interface_dipole_eV": null}, "definitions": {"electron_barrier_eV": "The substrate's conduction edge less the Fermi level.", "hole_barrier_eV": "The Fermi level less the substrate's valence edge.", "work_of_separation_J_per_m2": "The energy to part the interface into two relaxed slabs, with the film still strained.", "shortest_distance_across_A": "The shortest distance between an atom of the substrate and one of the film.", "interface_dipole_eV": "How far joining raises the film's levels against the substrate's, from where a common vacuum level puts them.", "standard_errors": "Rough allowances for tied endings, a field in a slab, charge in r²SCAN's bands or a semimetal's gap on the k-mesh. They aren't statistical, and leave out the method's own error."}, "search": ["the learned potential PET-MAD, with D3's dispersion, relaxed 32 placings, and has a work of separation of 0.81 J/m² for this one", "Bi₂GeTe₄ ends, before relaxing and in one cell of its face, in Te, Bi at 1.7 Å", "NbN ends, before relaxing and in one cell of its face, in NbN, NbN at 2.2 Å"], "other_endings": [], "bonding": "shortest distance across 3.07 Å (Nb–Te, the film's atom first); contacts within 1.17 times their covalent radii and 0.7 Å of both atoms' shortest: Nb–Te 6.2 per nm² at 3.07–3.20 Å", "structure": {"cell_A": [[4.333, 0.0, 0.0], [-2.166, 11.256, 0.0], [0.0, 0.0, 53.76]], "symbols": "Te Bi Te Ge Te Bi Te Te Bi Te Ge Te Bi Te Te Bi Te Ge Te Bi Te Te Bi Te Ge Te Bi Te Te Bi Te Ge Te Bi Te Te Bi Te Ge Te Bi Te Nb N Nb N Nb N Nb N Nb N Nb N Nb N Nb N Nb N Nb N Nb N Nb N Nb N Nb N Nb N Nb N Nb N Nb N Nb N Nb N Nb N Nb N Nb N Nb N Nb N Nb N Nb N Nb N Nb N Nb N", "substrate_atoms": 42, "positions_from_the_learned_potential_A": [[2.17, 1.25, 7.32], [2.17, 3.75, 9.06], [0.0, 2.5, 11.17], [2.17, 1.25, 12.81], [2.17, 3.75, 14.45], [0.0, 2.5, 16.55], [2.17, 1.25, 18.29], [2.17, 3.75, 21.41], [-0.0, 2.5, 23.16], [2.17, 1.25, 25.25], [0.0, 0.0, 26.9], [-0.13, 2.47, 28.61], [2.09, 1.26, 30.62], [1.88, 11.23, 32.44], [0.0, 5.0, 7.32], [0.01, 7.51, 9.06], [2.17, 6.26, 11.17], [-0.0, 5.0, 12.81], [-0.0, 7.5, 14.45], [2.17, 6.25, 16.55], [0.0, 5.0, 18.29], [-0.0, 7.5, 21.41], [2.17, 6.25, 23.16], [-0.0, 5.0, 25.25], [2.17, 3.75, 26.9], [2.24, 6.26, 28.62], [0.11, 4.99, 30.61], [2.33, 3.81, 32.44], [2.17, 8.76, 7.32], [0.01, 0.0, 9.06], [0.0, 10.01, 11.17], [2.17, 8.76, 12.81], [-2.17, 11.26, 14.45], [-0.0, 10.01, 16.55], [2.17, 8.76, 18.29], [2.17, 11.26, 21.41], [-0.0, 10.01, 23.16], [2.17, 8.76, 25.25], [-0.0, 7.5, 26.9], [0.05, 10.02, 28.65], [2.14, 8.75, 30.63], [0.12, 7.41, 32.41], [0.66, 8.89, 46.17], [-1.51, 8.89, 46.44], [-1.51, 8.9, 44.25], [0.65, 8.9, 44.06], [0.65, 8.89, 41.9], [-1.51, 8.89, 41.9], [-1.57, 9.12, 39.78], [0.58, 9.07, 39.65], [0.82, 9.01, 37.39], [-1.34, 9.0, 37.57], [-1.44, 9.01, 35.44], [0.74, 9.08, 35.2], [2.82, 2.14, 46.17], [0.66, 2.14, 46.44], [0.65, 2.15, 44.25], [2.82, 2.15, 44.06], [2.82, 2.14, 41.9], [0.65, 2.14, 41.9], [0.78, 2.45, 39.76], [2.95, 2.18, 39.69], [2.88, 2.42, 37.46], [0.72, 2.14, 37.57], [0.75, 2.35, 35.47], [2.92, 2.19, 35.31], [-1.51, 11.14, 46.17], [0.66, 11.14, 46.44], [0.65, 11.15, 44.25], [-1.51, 11.15, 44.06], [-1.51, 11.14, 41.9], [0.65, 11.14, 41.9], [0.83, 11.21, 39.76], [0.82, 0.15, 39.73], [-1.5, 11.15, 37.5], [2.84, 0.08, 37.55], [0.86, 11.21, 35.42], [0.84, 0.04, 35.37], [2.82, 6.64, 46.17], [0.66, 6.64, 46.44], [0.65, 6.65, 44.25], [2.82, 6.65, 44.06], [2.82, 6.64, 41.9], [0.65, 6.64, 41.9], [0.8, 6.93, 39.78], [2.95, 6.79, 39.69], [2.84, 6.88, 37.39], [0.68, 6.72, 37.52], [0.69, 6.94, 35.36], [2.84, 6.75, 35.24], [0.66, 4.39, 46.17], [2.83, 4.39, 46.44], [2.82, 4.4, 44.25], [0.65, 4.4, 44.06], [0.65, 4.39, 41.9], [2.82, 4.39, 41.9], [2.96, 4.42, 39.72], [0.8, 4.71, 39.7], [0.68, 4.39, 37.47], [2.85, 4.67, 37.52], [2.85, 4.38, 35.39], [0.67, 4.56, 35.3]], "relaxed_positions_A": [[2.17, 1.25, 7.32], [2.17, 3.75, 9.06], [0.0, 2.5, 11.17], [2.17, 1.25, 12.81], [2.17, 3.75, 14.45], [0.0, 2.5, 16.55], [2.17, 1.25, 18.29], [2.17, 3.75, 21.41], [0.0, 2.5, 23.16], [2.17, 1.25, 25.25], [0.0, 0.0, 26.9], [-0.07, 2.47, 28.57], [2.16, 1.23, 30.59], [2.0, 11.22, 32.42], [0.0, 5.0, 7.32], [0.01, 7.51, 9.06], [2.17, 6.26, 11.17], [0.0, 5.0, 12.81], [0.0, 7.5, 14.45], [2.17, 6.25, 16.55], [0.0, 5.0, 18.29], [0.0, 7.5, 21.41], [2.17, 6.25, 23.16], [0.0, 5.0, 25.25], [2.17, 3.75, 26.9], [2.21, 6.24, 28.59], [0.06, 4.98, 30.61], [2.24, 3.74, 32.42], [2.17, 8.76, 7.32], [0.01, 0.0, 9.06], [0.0, 10.01, 11.17], [2.17, 8.76, 12.81], [-2.17, 11.26, 14.45], [0.0, 10.01, 16.55], [2.17, 8.76, 18.29], [2.17, 11.26, 21.41], [0.0, 10.01, 23.16], [2.17, 8.76, 25.25], [0.0, 7.5, 26.9], [0.03, 10.0, 28.6], [2.09, 8.77, 30.61], [0.09, 7.42, 32.39], [0.83, 8.92, 46.18], [-1.34, 8.92, 46.46], [-1.34, 8.93, 44.26], [0.82, 8.93, 44.07], [0.82, 8.92, 41.91], [-1.35, 8.92, 41.91], [-1.4, 9.28, 39.83], [0.77, 9.06, 39.62], [0.86, 9.03, 37.38], [-1.3, 9.06, 37.64], [-1.38, 9.11, 35.47], [0.79, 9.13, 35.1], [2.99, 2.16, 46.18], [0.83, 2.17, 46.46], [0.82, 2.17, 44.26], [2.99, 2.17, 44.07], [2.99, 2.16, 41.91], [0.82, 2.16, 41.91], [0.83, 2.53, 39.79], [3.0, 2.23, 39.71], [2.99, 2.48, 37.5], [0.82, 2.16, 37.57], [0.84, 2.46, 35.48], [3.01, 2.23, 35.3], [-1.34, 11.17, 46.18], [0.83, 11.17, 46.46], [0.82, 11.18, 44.26], [-1.34, 11.18, 44.07], [-1.35, 11.17, 41.91], [0.82, 11.17, 41.91], [0.91, 11.22, 39.79], [0.89, 0.24, 39.71], [-1.36, 11.2, 37.51], [2.97, 0.12, 37.53], [0.87, 11.21, 35.42], [0.87, 0.13, 35.34], [2.99, 6.67, 46.18], [0.83, 6.67, 46.46], [0.82, 6.68, 44.26], [2.99, 6.68, 44.07], [2.99, 6.67, 41.91], [0.82, 6.67, 41.91], [0.81, 6.94, 39.83], [2.97, 6.87, 39.7], [2.96, 6.96, 37.39], [0.8, 6.77, 37.51], [0.77, 7.01, 35.35], [2.93, 6.81, 35.24], [0.83, 4.42, 46.18], [3.0, 4.42, 46.46], [2.99, 4.42, 44.26], [0.82, 4.42, 44.07], [0.82, 4.41, 41.91], [2.99, 4.41, 41.91], [2.99, 4.5, 39.75], [0.82, 4.75, 39.68], [0.8, 4.42, 37.45], [2.97, 4.75, 37.53], [2.94, 4.46, 35.41], [0.77, 4.69, 35.28]], "largest_force_eV_per_A": 0.103}, "notes_on_the_results": {"warnings": ["Spin–orbit coupling may close or invert Bi₂GeTe₄'s gap, so its edges may be out by a few tenths of an eV.", "The Fermi level has reached r²SCAN's own conduction band, whose carriers hold it back, so the barriers are less sure. The edges are read just behind the relaxed atoms.", "The comparison with measurements had no search of the whole zone, and took every spin–orbit shift from r²SCAN, so it doesn't test how the edges of Bi₂GeTe₄ are found here."], "why_null": "Values of electron_barrier_eV, hole_barrier_eV and interface_dipole_eV that aren't known to be sound are left out."}, "run_times": ["structure search with the learned potential PET-MAD and D3 (102 atoms): 145 s on 16 vCPUs (AMD EPYC).", "r²SCAN+rVV10 potentials and edges of a bulk crystal in our DFT code (7 atoms): 7 s on 16 vCPUs (AMD EPYC).", "HSE06 band edges of a bulk crystal in our DFT code (7 atoms): 14 s on 16 vCPUs (AMD EPYC).", "r²SCAN+rVV10 relaxation of a slab in our DFT code, 3 runs (42 to 102 atoms): 58 to 1,134 s each on 16 vCPUs (AMD EPYC).", "r²SCAN+rVV10 single point of a slab in our DFT code, 3 runs (42 to 102 atoms): 57 to 340 s each on 16 vCPUs (AMD EPYC, Intel Xeon).", "HSE06 band edges of Bi₂GeTe₄, at listed points and over the zone, in our DFT code (7 atoms): 21 s on 16 vCPUs (Intel Xeon).", "HSE06 band edges of Bi₂GeTe₄ over the zone, without and with spin–orbit coupling, each started from r²SCAN, in our DFT code (7 atoms): 93 s on 16 vCPUs (Intel Xeon)."]}